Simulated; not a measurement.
{"subject": "Diffusion of Sn along the coincidence interface of Mo(001) with TiN(001)", "series": ["Solutes and the host's own atoms diffusing along the coincidence interface of Mo(001) with TiN(001), in which the moving element changes", "Diffusion of Sn along interfaces of Mo (bcc), in which the liner or cap changes"], "method": "Plane-wave PAW r²SCAN, at a cutoff of 510 eV, with no spin–orbit coupling, zero-point energy, tunnelling or entropy. The periodic cell has 146 sites and one defect, 8.9 Å from its images. Its size is fixed, as are the atoms at its second interface, 15.0 Å away through the Mo and 8.6 Å on the other side. The perfect crystal's cell has 128 sites, and meshes that are about as dense. A learned potential proposed the defect's forms and the hops between them, some of several atoms at once, from 4.5 Å into the Mo, where heights are negative, to 1.0 Å beyond the interface. The guest wasn't tried on the sites of the TiN or inside that, where it may lie lower. An optimiser of ours then relaxed on r²SCAN's forces the forms that might be lowest, and the forms and saddles of the lowest routes, aiming at 0.03 eV/Å, on 5 k-points and with a Gaussian smearing of 0.25 eV. Those runs had no spin. It passed by those of the host's hops that the potential, corrected by the case's DFT results, put about 0.3 eV or more under their route's top. For some lesser hop it found only a path that stays under the route's top, and no saddle. Hops in which atoms pass from site to site in a ring round the cell were left out. Each relaxed hop was traced from end to end, in steps that move no atom by more than about 1 Å, so a short one may have no points but its ends and its top. No frequencies were calculated. Each energy is a single point on 33 k-points, with a search for lower electronic states, extrapolated from a smearing of 0.15 eV. There the program solves a few k-points and interpolates to the rest, and the search's trials take a coarser mesh. The other methods are such single points on r²SCAN's deciding structures, on 33 k-points, scaled to their own volume of Mo: PBEsol (480 eV, lengths × 0.9932) and RPBE (480 eV, lengths × 1.008). Lengths, charges and moments are r²SCAN's. A route is a chain of hops that carries Sn on without end, at least partly along the named direction, and its migration barrier is its highest point over that defect's lowest form. A guest and its vacancy or extra atom travel together, within about half the cell's width, so routes on which they part are left out. Each activation energy counts from the lowest state in its own cell, so where the interface binds the mover it can have a higher one than the crystal and still carry more. An activation energy adds the cost of forming that defect from the lowest state of Sn in the same cell, with the host's atoms taken from or given to the perfect crystal.", "known_errors": "In random cases without a gap, a second search, twice as hard and on another potential, changed the easiest direction's value by 0.03 eV on average (2% of the mean value), and by over 0.1 eV in 4 of 32, and the other direction's by 0.02 eV on average (1% of the mean value), and by over 0.1 eV in 3 of 32. In tests, mostly of metals' grain boundaries, a new search in a cell of about twice the area changed the easiest direction's value by 0.15 eV on average (8% of the mean value), and by over 0.1 eV in 7 of 12, and the other direction's by 0.13 eV on average (6% of the mean value), and by over 0.1 eV in 3 of 11. One ordered boundary or interface at 0 K isn't a real one, which is more disordered and has many routes.", "lab_check": "This sort missed its lab check, of activation energies along wires' interfaces. Differences between liners or caps were off by 0.39 eV, or 128% of their measured size. Real liners and caps are often amorphous, and ours are crystals.", "clean_interface": {"method": "r²SCAN", "surface_cells_of_wire_and_partner": [8, 9], "angle_between_their_shortest_lattice_vectors_deg": 45.0, "wire_strain_percent": 0, "partner_principal_strains_percent": [-0.7, -0.7], "wire_thickness_A": 15.0, "partner_thickness_A": 8.7, "wire_atoms_in_a_full_layer": 8, "wire_atoms_added_at_the_interface": 2, "wires_outer_layers": [{"atoms": 10, "spacing_from_the_partners_first_layer_A": 2.23}], "pairs_across_the_interface": {"Mo-N": {"shortest_A": 2.03, "within_2.7_A": {"pairs_per_nm2": 11.3, "mean_A": 2.19}}, "Mo-Ti": {"shortest_A": 2.56, "within_3.77_A": {"pairs_per_nm2": 46.6, "mean_A": 3.04}}}, "work_of_separation_J_m2": 2.38, "parted_face": "The faces keep the interface's own arrangement or number of atoms, so they aren't both perfect.", "work_of_adhesion_against_a_perfect_face_J_m2": 2.26, "work_of_parting_one_layer_within_the_wire_J_m2": 4.89, "found_by": "learned potentials' searches over translations and the number of the wire's atoms, with the lowest forms relaxed in r²SCAN. The orientation and termination were chosen, and the interface was kept sharp."}, "in_the_perfect_crystal": [{"defect": "Sn on a site", "searched": {"PET-MAD": {"starts": 5, "forms": 1}, "r²SCAN": {"forms": 1}}, "forms": [{"form": "A", "Sn": {"neighbours_A": {"Mo": [2.8, 2.8, 2.8, 2.8, 2.8, 2.8, 2.8, 2.8, 3.14, 3.14, 3.14, 3.14, 3.14, 3.14]}, "next_atom_beyond_those_A": 4.47, "Voronoi_volume_A3": 16.5, "from_the_nearest_Mo_site_A": 0.0, "Bader_charge_e": -0.22}, "over_the_lowest_form_eV": {"r²SCAN": 0.0}}], "lowest_form_over_the_lowest_state_of_Sn_here_eV": {"r²SCAN": 0.0, "PBEsol": 0.0, "RPBE": 0.0}}, {"defect": "Sn in place of Mo, with one Mo vacancy", "searched": {"PET-MAD": {"starts": 25, "forms": 6, "paths": 15}, "r²SCAN": {"forms": 2, "paths": 2}}, "forms": [{"form": "A", "Sn": {"neighbours_A": {"Mo": [2.75, 2.75, 2.75, 2.87, 2.87, 2.87, 3.0, 3.0, 3.0, 3.01, 3.29, 3.29, 3.3]}, "next_atom_beyond_those_A": 4.22, "Voronoi_volume_A3": 18.6, "from_the_nearest_Mo_site_A": 0.28, "Bader_charge_e": -0.2}, "emptiest_Mo_site_before_it_was_emptied": {"neighbours_A": {"Mo": [2.73, 2.73, 2.73, 2.73, 2.73, 2.73, 2.73, 2.73, 3.15, 3.15, 3.15, 3.15, 3.15, 3.15]}, "next_atom_beyond_those_A": 4.46, "Voronoi_volume_A3": 15.6}, "nearest_atom_to_that_site_now_A": 2.45, "Sn_to_that_A": 2.45, "over_the_lowest_form_eV": {"r²SCAN": 0.0}}, {"form": "B", "Sn": {"neighbours_A": {"Mo": [2.8, 2.8, 2.8, 2.8, 2.8, 2.8, 2.81, 2.81, 3.12, 3.12, 3.12, 3.13, 3.15, 3.15]}, "next_atom_beyond_those_A": 4.45, "Voronoi_volume_A3": 16.5, "from_the_nearest_Mo_site_A": 0.02, "Bader_charge_e": -0.22}, "emptiest_Mo_site_before_it_was_emptied": {"neighbours_A": {"Mo": [2.73, 2.73, 2.73, 2.73, 2.73, 2.73, 2.73, 2.73, 3.15, 3.15, 3.15, 3.15, 3.15, 3.15]}, "next_atom_beyond_those_A": 4.46, "Voronoi_volume_A3": 15.6}, "nearest_atom_to_that_site_now_A": 2.68, "Sn_to_that_A": 4.43, "over_the_lowest_form_eV": {"r²SCAN": 0.63}}], "lowest_form_over_the_lowest_state_of_Sn_here_eV": {"r²SCAN": 2.4, "PBEsol": 2.34, "RPBE": 2.14}, "main_hops": [{"hop": 1, "between_forms": ["A", "A"], "atoms_that_move_A": [["Sn", 2.18]], "Sn_at_the_top": {"neighbours_A": {"Mo": [2.72, 2.72, 2.72, 2.72, 2.72, 2.72]}, "next_atom_beyond_those_A": 3.41, "Voronoi_volume_A3": 20.2, "Bader_charge_e": -0.08}, "top_over_its_two_ends_eV": {"r²SCAN": [0.61, 0.61]}, "top_over_the_lowest_form_eV": {"r²SCAN": 0.61}}, {"hop": 2, "between_forms": ["A", "B"], "atoms_that_move_A": [["Mo", 2.67]], "Mo_at_the_top": {"neighbours_A": {"Mo": [2.63, 2.67, 2.67, 2.7, 2.7, 2.78, 3.18, 3.18], "Sn": [3.08]}, "next_atom_beyond_those_A": 3.58, "Voronoi_volume_A3": 19.2, "Bader_charge_e": 0.11}, "top_over_its_two_ends_eV": {"r²SCAN": [1.75, 1.12]}, "top_over_the_lowest_form_eV": {"r²SCAN": 1.75}}], "lowest_route_in_any_direction": {"hops_in_a_repeat": 7, "repeat_A": 2.74, "highest_hop": 2, "migration_barrier_eV": {"r²SCAN": 1.75, "PBEsol": 1.65, "RPBE": 1.58}}}, {"defect": "Sn as an interstitial, or on a site beside an interstitial Mo atom", "not_calculated": "The learned potential put this defect's forms, and any routes that it found, over 1 eV above another's."}], "at_the_interface": [{"defect": "Sn on a site", "searched": {"PET-MAD": {"starts": 29, "forms": 13}, "r²SCAN": {"forms": 1}}, "forms": [{"form": "A", "Sn": {"height_A": -1.62, "neighbours_A": {"Mo": [2.75, 2.75, 2.75, 2.76, 2.89, 2.89, 2.89, 2.89, 2.92], "Ti": [2.79], "N": [3.36, 3.36, 3.37, 3.37]}, "next_atom_beyond_those_A": 4.02, "Voronoi_volume_A3": 17.4, "from_the_nearest_Mo_site_A": 0.21, "Bader_charge_e": -0.51}, "over_the_lowest_form_eV": {"r²SCAN": 0.0}}], "lowest_form_over_the_lowest_state_of_Sn_here_eV": {"r²SCAN": 0.0, "PBEsol": 0.0, "RPBE": 0.0}}, {"defect": "Sn in place of Mo, with one Mo vacancy", "searched": {"PET-MAD": {"starts": 197, "forms": 202, "paths": 474}, "r²SCAN": {"forms": 35, "paths": 17, "further_tops_looked_at": 57}}, "forms": [{"form": "A", "Sn": {"height_A": -1.33, "neighbours_A": {"Mo": [2.79, 2.79, 2.83, 2.83, 3.08, 3.08, 3.08, 3.09, 3.18], "Ti": [2.88, 2.89], "N": [3.0, 3.0]}, "next_atom_beyond_those_A": 4.0, "Voronoi_volume_A3": 18.2, "from_the_nearest_Mo_site_A": 1.39, "Bader_charge_e": -0.41}, "emptiest_Mo_site_before_it_was_emptied": {"height_A": -0.82, "neighbours_A": {"N": [2.04]}, "next_atom_beyond_those_A": 2.52, "Voronoi_volume_A3": 15.1}, "nearest_atom_to_that_site_now_A": 1.4, "Sn_to_that_A": 1.4, "over_the_lowest_form_eV": {"r²SCAN": 0.0}}, {"form": "B", "Sn": {"height_A": -1.33, "neighbours_A": {"Mo": [2.79, 2.79, 2.83, 2.83, 3.08, 3.08, 3.09, 3.09, 3.17], "Ti": [2.89, 2.89], "N": [2.99, 2.99]}, "next_atom_beyond_those_A": 4.0, "Voronoi_volume_A3": 18.2, "from_the_nearest_Mo_site_A": 1.4, "Bader_charge_e": -0.41}, "emptiest_Mo_site_before_it_was_emptied": {"height_A": -0.82, "neighbours_A": {"N": [2.03]}, "next_atom_beyond_those_A": 2.51, "Voronoi_volume_A3": 15.1}, "nearest_atom_to_that_site_now_A": 1.4, "Sn_to_that_A": 1.4, "over_the_lowest_form_eV": {"r²SCAN": 0.04}}, {"form": "C", "Sn": {"height_A": -1.39, "neighbours_A": {"Mo": [2.74, 2.74, 2.8, 2.84, 2.94, 3.1, 3.13, 3.15, 3.17], "Ti": [2.8, 3.3], "N": [2.84, 3.33]}, "next_atom_beyond_those_A": 3.6, "Voronoi_volume_A3": 18.4, "from_the_nearest_Mo_site_A": 0.51, "Bader_charge_e": -0.29}, "emptiest_Mo_site_before_it_was_emptied": {"height_A": -0.82, "neighbours_A": {"N": [2.04]}, "next_atom_beyond_those_A": 2.52, "Voronoi_volume_A3": 15.1}, "nearest_atom_to_that_site_now_A": 1.68, "Sn_to_that_A": 2.25, "host_atoms_well_off_their_sites": 1, "over_the_lowest_form_eV": {"r²SCAN": 0.61}}, {"form": "D", "Sn": {"height_A": -1.48, "neighbours_A": {"Mo": [2.64, 2.65, 2.71, 2.75, 2.84, 2.95, 3.08], "Ti": [2.85], "N": [2.87]}, "next_atom_beyond_those_A": 3.33, "Voronoi_volume_A3": 18.6, "from_the_nearest_Mo_site_A": 1.08, "Bader_charge_e": -0.33}, "emptiest_Mo_site_before_it_was_emptied": {"height_A": -1.19, "neighbours_A": {"N": [2.3], "Mo": [2.6, 2.61, 2.67, 2.67, 2.86], "Ti": [2.78]}, "next_atom_beyond_those_A": 3.15, "Voronoi_volume_A3": 16.3}, "nearest_atom_to_that_site_now_A": 1.63, "Sn_to_that_A": 3.23, "host_atoms_well_off_their_sites": 1, "over_the_lowest_form_eV": {"r²SCAN": 1.89}}], "lowest_form_over_the_lowest_state_of_Sn_here_eV": {"r²SCAN": 0.49, "PBEsol": 0.55, "RPBE": 0.29}, "main_hops": [{"hop": 1, "between_forms": ["D", "C"], "atoms_that_move_A": [["Sn", 2.88], ["Mo", 1.75], ["Mo", 1.2]], "Sn_at_the_top": {"height_A": -1.21, "neighbours_A": {"N": [2.51], "Mo": [2.57, 2.64, 2.8, 2.85, 3.08], "Ti": [2.88, 3.03]}, "next_atom_beyond_those_A": 3.41, "Voronoi_volume_A3": 19.7, "Bader_charge_e": -0.21}, "top_over_its_two_ends_eV": {"r²SCAN": [0.5, 1.79]}, "top_over_the_lowest_form_eV": {"r²SCAN": 2.4}}], "lowest_route_along_[010]": {"hops_in_a_repeat": 16, "repeat_A": {"[010]": 6.3, "[-100]": 6.3}, "highest_hop": 1, "migration_barrier_eV": {"r²SCAN": 2.4, "PBEsol": 2.35, "RPBE": 2.2}}, "lowest_route_along_[-100]": {"hops_in_a_repeat": 16, "repeat_A": {"[010]": 6.3, "[-100]": 6.3}, "highest_hop": 1, "migration_barrier_eV": {"r²SCAN": 2.4, "PBEsol": 2.35, "RPBE": 2.2}}}, {"defect": "Sn as an interstitial, or on a site beside an interstitial Mo atom", "searched": {"PET-MAD": {"starts": 242, "forms": 184, "paths": 1042}, "r²SCAN": {"forms": 55, "paths": 40, "further_tops_looked_at": 36}}, "forms": [{"form": "A", "Sn": {"height_A": -1.45, "neighbours_A": {"Mo": [2.72, 2.78, 2.78, 2.81, 2.82, 2.92, 2.93, 3.15, 3.23], "Ti": [2.85], "N": [2.86]}, "next_atom_beyond_those_A": 3.45, "Voronoi_volume_A3": 17.9, "from_the_nearest_Mo_site_A": 0.35, "Bader_charge_e": -0.28}, "Mo_atom_farthest_off_a_site": {"height_A": -2.36, "neighbours_A": {"Mo": [2.46, 2.54, 2.56, 2.61, 2.7, 2.74, 2.8, 2.93, 3.1]}, "next_atom_beyond_those_A": 3.23, "Voronoi_volume_A3": 15.7, "from_the_nearest_Mo_site_A": 1.62}, "Sn_to_that_A": 5.64, "host_atoms_well_off_their_sites": 3, "over_the_lowest_form_eV": {"r²SCAN": 0.0}}, {"form": "B", "Sn": {"height_A": -1.48, "neighbours_A": {"Mo": [2.71, 2.71, 2.77, 2.77, 2.85, 2.85, 2.87, 3.06, 3.15], "Ti": [2.84], "N": [2.91]}, "next_atom_beyond_those_A": 3.52, "Voronoi_volume_A3": 17.5, "from_the_nearest_Mo_site_A": 0.45, "Bader_charge_e": -0.31}, "Mo_atom_farthest_off_a_site": {"height_A": -2.0, "neighbours_A": {"Mo": [2.39, 2.45, 2.45, 2.63, 2.63, 2.66, 2.81, 2.91, 2.92], "Ti": [3.08]}, "next_atom_beyond_those_A": 3.65, "Voronoi_volume_A3": 14.1, "from_the_nearest_Mo_site_A": 1.37}, "Sn_to_that_A": 5.59, "host_atoms_well_off_their_sites": 2, "over_the_lowest_form_eV": {"r²SCAN": 0.03}}, {"form": "C", "Sn": {"height_A": -1.48, "neighbours_A": {"Mo": [2.71, 2.71, 2.77, 2.77, 2.85, 2.85, 2.86, 3.06, 3.14], "Ti": [2.83], "N": [2.93]}, "next_atom_beyond_those_A": 3.52, "Voronoi_volume_A3": 17.5, "from_the_nearest_Mo_site_A": 0.45, "Bader_charge_e": -0.31}, "Mo_atom_farthest_off_a_site": {"height_A": -1.99, "neighbours_A": {"Mo": [2.39, 2.45, 2.45, 2.63, 2.63, 2.66, 2.81, 2.91, 2.92], "Ti": [3.08]}, "next_atom_beyond_those_A": 3.66, "Voronoi_volume_A3": 14.1, "from_the_nearest_Mo_site_A": 1.37}, "Sn_to_that_A": 5.6, "host_atoms_well_off_their_sites": 2, "over_the_lowest_form_eV": {"r²SCAN": 0.03}}, {"form": "D", "Sn": {"height_A": -1.63, "neighbours_A": {"Mo": [2.57, 2.63, 2.69, 2.83, 2.86, 2.95, 2.95, 2.99, 3.0], "Ti": [2.91]}, "next_atom_beyond_those_A": 3.31, "Voronoi_volume_A3": 17.5, "from_the_nearest_Mo_site_A": 0.46, "Bader_charge_e": -0.43}, "Mo_atom_farthest_off_a_site": {"height_A": -1.98, "neighbours_A": {"Mo": [2.31, 2.41, 2.42, 2.56, 2.61, 2.68, 2.83, 2.89, 2.92]}, "next_atom_beyond_those_A": 3.11, "Voronoi_volume_A3": 13.7, "from_the_nearest_Mo_site_A": 1.33}, "Sn_to_that_A": 4.27, "host_atoms_well_off_their_sites": 2, "over_the_lowest_form_eV": {"r²SCAN": 0.44}}, {"form": "E", "Sn": {"height_A": -0.84, "neighbours_A": {"N": [2.17], "Mo": [2.55, 2.64, 2.81, 2.82], "Ti": [2.79]}, "next_atom_beyond_those_A": 2.96, "Voronoi_volume_A3": 15.9, "from_the_nearest_Mo_site_A": 1.0, "Bader_charge_e": -0.08}, "Mo_atom_farthest_off_a_site": {"height_A": -2.04, "neighbours_A": {"Mo": [2.4, 2.4, 2.56, 2.64, 2.64, 2.79, 3.08, 3.1], "Sn": [2.55], "Ti": [3.1]}, "next_atom_beyond_those_A": 3.45, "Voronoi_volume_A3": 14.5, "from_the_nearest_Mo_site_A": 1.56}, "Sn_to_that_A": 2.55, "host_atoms_well_off_their_sites": 1, "over_the_lowest_form_eV": {"r²SCAN": 1.66}}], "lowest_form_over_the_lowest_state_of_Sn_here_eV": {"r²SCAN": 2.23, "PBEsol": 2.07, "RPBE": 1.92}, "main_hops": [{"hop": 1, "between_forms": ["one that isn't listed", "one that isn't listed"], "atoms_that_move_A": [["Mo", 1.94], ["Mo", 1.73], ["Mo", 0.85]], "Mo_at_the_top": {"height_A": -1.23, "neighbours_A": {"Mo": [2.43, 2.45, 2.58, 2.63], "Ti": [2.63], "N": [2.64]}, "next_atom_beyond_those_A": 2.95, "Voronoi_volume_A3": 15.7, "Bader_charge_e": -0.12}, "top_over_the_lowest_form_eV": {"r²SCAN": 2.04}}, {"hop": 2, "between_forms": ["E", "D"], "atoms_that_move_A": [["Mo", 1.92], ["Sn", 1.66], ["Mo", 0.97], ["Mo", 0.95], ["Mo", 0.91]], "Sn_at_the_top": {"height_A": -0.84, "neighbours_A": {"N": [2.25], "Mo": [2.55, 2.58, 2.74, 2.82], "Ti": [2.71, 2.89]}, "next_atom_beyond_those_A": 3.12, "Voronoi_volume_A3": 16.5, "Bader_charge_e": -0.09}, "top_over_its_two_ends_eV": {"r²SCAN": [0.43, 1.66]}, "top_over_the_lowest_form_eV": {"r²SCAN": 2.1}}], "lowest_route_along_[010]": {"hops_in_a_repeat": 29, "repeat_A": {"[010]": 6.3, "[-100]": 6.3}, "highest_hop": 2, "migration_barrier_eV": {"r²SCAN": 2.1, "PBEsol": 2.21, "RPBE": 2.04}}, "lowest_route_along_[-100]": {"hops_in_a_repeat": 29, "repeat_A": {"[010]": 6.3, "[-100]": 6.3}, "highest_hop": 2, "migration_barrier_eV": {"r²SCAN": 2.1, "PBEsol": 2.21, "RPBE": 2.04}}}], "result": {"in the perfect crystal": {"carried_in_r²SCAN_by": "Sn in place of Mo, with one Mo vacancy", "activation_energy_eV": {"r²SCAN": 4.16, "PBEsol": 3.99, "RPBE": 3.72}}, "along [010]": {"carried_in_r²SCAN_by": "Sn in place of Mo, with one Mo vacancy", "activation_energy_eV": {"r²SCAN": 2.89, "PBEsol": 2.9, "RPBE": 2.5}}, "along [-100]": {"carried_in_r²SCAN_by": "Sn in place of Mo, with one Mo vacancy", "activation_energy_eV": {"r²SCAN": 2.89, "PBEsol": 2.9, "RPBE": 2.5}}, "segregation_energy_eV_negative_if_bound": {"r²SCAN": -1.32, "PBEsol": -1.29, "RPBE": -1.21}, "easiest_top_over_the_lowest_state_in_the_perfect_crystal_eV": {"r²SCAN": 1.57, "PBEsol": 1.61, "RPBE": 1.28}, "easiest_direction_less_the_perfect_crystal_eV": {"r²SCAN": -1.27, "PBEsol": -1.09, "RPBE": -1.22}, "agreement": "The methods agree on the sign. In r²SCAN, PBEsol and RPBE the activation energy is lower along the interface. They span 0.18 eV, or 14% of the largest.", "with_the_segregation_energy_counted": {"about": "That difference plus the segregation energy is the change in the activation energy of the flux of Sn, while it's dilute and in equilibrium with the perfect crystal. A strongly bound one soon fills its sites, and then gains less.", "easiest_direction_less_the_perfect_crystal_eV": {"r²SCAN": -2.59, "PBEsol": -2.38, "RPBE": -2.43}, "agreement": "The methods agree on the sign. In r²SCAN, PBEsol and RPBE that flux has a lower activation energy along the interface. They span 0.21 eV, or 8% of the largest."}, "log10_rates": {"about": "The common logarithm of (kT/h) exp(−E/kT), per second, with that activation energy as E. The prefactor is assumed, and entropies and correlation are left out, so it may be off by a few powers of ten.", "at_100_C": {"easiest direction": {"r²SCAN": -26.1, "PBEsol": -26.3, "RPBE": -20.9, "spread": 5.4}, "perfect crystal": {"r²SCAN": -43.3, "PBEsol": -41.0, "RPBE": -37.4, "spread": 5.9}}, "at_400_C": {"easiest direction": {"r²SCAN": -8.5, "PBEsol": -8.6, "RPBE": -5.6, "spread": 3.0}, "perfect crystal": {"r²SCAN": -18.0, "PBEsol": -16.7, "RPBE": -14.7, "spread": 3.3}}}}, "structures": {"of": "Sn in place of Mo, with one Mo vacancy, at the interface, relaxed in r²SCAN", "cell_A": [[6.3013, 6.3013, 0.0], [-6.3013, 6.3013, 0.0], [-0.3913, -0.3913, 23.6406]], "interface_at_z_A": 11.82, "symbols": "Ti N Ti N Ti N Ti N Ti N Ti N Ti N Ti N Ti N Mo Mo Mo Mo Mo Mo Mo Mo Ti N Ti N Ti N Ti N Ti N Ti N Ti N Ti N Ti N Ti N Ti N Ti N Ti N Ti N Ti N Ti N Ti N Ti N Ti N Ti N Ti N Ti N Ti N Ti N Ti N Ti N Ti N Mo Mo Mo Mo Mo Mo Mo Mo Mo Mo Mo Mo Mo Mo Mo Mo Mo Mo Mo Mo Mo Mo Mo Mo Mo Mo Mo Mo Mo Mo Mo Mo Mo Mo Mo Mo Mo Mo Mo Mo Mo Mo Mo Mo Mo Mo Mo Mo Mo Mo Mo Mo Mo Mo Mo Mo Mo Mo Mo Mo Mo Mo Mo Mo Sn", "lowest_form_A": [[6.43, -4.07, 19.22], [6.33, -6.25, 19.46], [2.11, 0.07, 19.35], [2.19, -2.01, 19.34], [4.27, -2.09, 19.35], [4.25, -4.17, 19.46], [10.57, 0.07, 19.35], [10.54, -2.02, 19.36], [6.41, 4.2, 19.25], [6.34, 2.15, 19.35], [8.4, 2.21, 19.25], [8.48, 0.04, 19.36], [8.42, -2.08, 19.26], [2.19, 2.15, 19.35], [4.27, 2.18, 19.27], [4.27, 0.07, 19.15], [6.38, 0.07, 19.27], [6.35, -2.0, 19.35], [5.86, 5.15, 21.56], [5.78, -4.72, 21.58], [9.35, 1.66, 21.56], [2.71, -1.48, 21.5], [2.71, 1.81, 21.5], [9.28, -1.22, 21.51], [6.01, -1.49, 21.5], [6.02, 1.83, 21.51], [6.36, 2.16, 12.78], [6.39, 0.02, 12.79], [8.48, 0.04, 12.98], [8.44, -2.06, 13.08], [4.24, 4.28, 12.98], [4.22, 2.19, 12.78], [4.34, 0.14, 12.92], [4.26, -2.05, 13.0], [6.41, -2.08, 12.98], [6.36, -4.14, 12.87], [8.42, -4.09, 12.98], [2.15, 0.06, 13.0], [2.08, -2.12, 12.93], [8.5, 2.12, 12.8], [4.29, -4.19, 12.98], [10.58, 0.08, 13.08], [6.3, -6.21, 12.98], [6.32, 4.3, 12.8], [6.36, 0.07, 15.02], [6.35, -2.04, 15.07], [8.46, -2.04, 15.11], [2.16, 2.15, 15.07], [4.27, 2.16, 15.02], [4.26, 0.07, 15.01], [4.25, -2.04, 15.02], [4.25, -4.14, 15.08], [6.36, -4.14, 15.11], [0.06, 0.05, 15.08], [2.16, 0.05, 15.01], [2.15, -2.05, 15.04], [8.45, 2.16, 15.04], [8.46, 0.06, 15.06], [10.55, 0.05, 15.11], [10.56, -2.04, 15.06], [6.36, 4.25, 15.04], [6.36, 2.16, 14.98], [6.33, -2.02, 17.19], [6.36, -4.14, 17.19], [2.18, 2.13, 17.19], [2.15, 0.06, 17.2], [4.25, 0.05, 17.18], [4.25, -2.05, 17.2], [4.25, -4.16, 17.24], [10.56, 0.07, 17.25], [6.35, -6.24, 17.24], [6.36, 4.26, 17.17], [2.18, -2.02, 17.18], [8.46, 2.16, 17.17], [8.48, 0.07, 17.21], [8.46, -2.04, 17.21], [10.56, -2.02, 17.21], [4.26, 2.17, 17.17], [6.35, 2.15, 17.17], [6.36, 0.06, 17.17], [1.26, 0.2, 23.03], [7.54, -2.96, 23.0], [4.39, -2.93, 23.03], [4.39, 0.19, 22.96], [4.39, 3.33, 22.99], [10.68, 0.19, 23.19], [7.52, 0.2, 22.99], [7.53, 3.34, 23.01], [3.22, 2.16, 0.98], [9.49, -1.0, 0.99], [6.36, -0.98, 0.98], [6.35, 2.15, 0.98], [6.37, 5.3, 1.0], [6.37, -4.13, 1.0], [9.49, 2.17, 1.0], [3.21, -0.98, 0.99], [4.78, 3.73, 2.53], [11.08, 0.58, 2.6], [7.92, 0.59, 2.53], [7.93, 3.74, 2.56], [1.64, 0.58, 2.54], [7.93, -2.56, 2.54], [4.78, -2.56, 2.54], [4.78, 0.58, 2.53], [9.51, 2.16, 4.15], [3.21, -0.99, 4.15], [6.36, 5.31, 4.15], [6.36, -4.14, 4.14], [6.36, -0.98, 4.14], [6.36, 2.16, 4.14], [3.21, 2.16, 4.14], [9.51, -0.99, 4.15], [4.78, -2.55, 5.69], [4.78, 0.58, 5.74], [1.64, 0.58, 5.69], [7.94, -2.56, 5.7], [7.94, 0.59, 5.68], [7.94, 3.75, 5.74], [4.78, 3.74, 5.68], [11.08, 0.59, 5.72], [6.37, -0.98, 7.29], [6.36, 2.16, 7.25], [3.22, 2.18, 7.29], [9.51, -0.99, 7.32], [9.5, 2.15, 7.29], [3.21, -0.98, 7.35], [6.35, 5.31, 7.29], [6.36, -4.14, 7.24], [7.92, 0.61, 8.77], [8.02, 3.82, 9.01], [4.8, 3.72, 8.78], [11.12, 0.63, 8.89], [4.9, -2.68, 8.75], [4.71, 0.51, 9.01], [1.52, 0.71, 8.74], [7.9, -2.6, 8.89], [9.29, 2.08, 10.53], [2.27, -0.06, 11.01], [6.28, 5.09, 10.52], [6.36, -4.13, 10.58], [6.44, -0.76, 10.54], [6.37, 2.17, 10.1], [3.43, 2.24, 10.53], [4.14, -1.93, 11.01], [9.51, -0.98, 10.49]], "top_of_the_easiest_route_A": [[6.43, -4.07, 19.22], [6.33, -6.25, 19.46], [2.11, 0.07, 19.35], [2.19, -2.01, 19.34], [4.27, -2.09, 19.35], [4.25, -4.17, 19.46], [10.57, 0.07, 19.35], [10.54, -2.02, 19.36], [6.41, 4.2, 19.25], [6.34, 2.15, 19.35], [8.4, 2.21, 19.25], [8.48, 0.04, 19.36], [8.42, -2.08, 19.26], [2.19, 2.15, 19.35], [4.27, 2.18, 19.27], [4.27, 0.07, 19.15], [6.38, 0.07, 19.27], [6.35, -2.0, 19.35], [5.86, 5.15, 21.56], [5.78, -4.72, 21.58], [9.35, 1.66, 21.56], [2.71, -1.48, 21.5], [2.71, 1.81, 21.5], [9.28, -1.22, 21.51], [6.01, -1.49, 21.5], [6.02, 1.83, 21.51], [6.45, 2.13, 12.82], [6.43, 0.03, 12.9], [8.52, 0.03, 12.95], [8.53, -2.07, 13.07], [4.32, 4.19, 13.01], [4.32, 2.18, 12.95], [4.34, 0.17, 12.98], [4.32, -2.04, 13.03], [6.45, -2.09, 13.01], [6.44, -4.11, 12.85], [8.55, -4.1, 13.01], [2.24, 0.09, 12.93], [2.19, -2.09, 13.01], [8.55, 2.13, 12.85], [4.35, -4.14, 12.97], [10.64, 0.07, 13.07], [6.48, -6.15, 13.02], [6.44, 4.26, 12.97], [6.41, 0.07, 15.02], [6.41, -2.03, 15.08], [8.51, -2.03, 15.12], [2.21, 2.16, 15.06], [4.33, 2.16, 15.09], [4.31, 0.06, 15.04], [4.3, -2.04, 15.05], [4.3, -4.14, 15.09], [6.4, -4.13, 15.1], [0.11, 0.06, 15.1], [2.21, 0.07, 15.03], [2.21, -2.04, 15.08], [8.51, 2.15, 15.07], [8.51, 0.06, 15.06], [10.61, 0.06, 15.07], [10.62, -2.04, 15.09], [6.41, 4.24, 15.06], [6.42, 2.16, 15.03], [6.36, -2.02, 17.19], [6.38, -4.14, 17.19], [2.2, 2.13, 17.19], [2.17, 0.06, 17.2], [4.27, 0.05, 17.19], [4.28, -2.05, 17.21], [4.28, -4.16, 17.25], [10.59, 0.07, 17.23], [6.37, -6.24, 17.24], [6.39, 4.26, 17.18], [2.2, -2.02, 17.2], [8.48, 2.16, 17.18], [8.51, 0.06, 17.23], [8.48, -2.04, 17.2], [10.59, -2.01, 17.23], [4.29, 2.17, 17.2], [6.37, 2.15, 17.2], [6.39, 0.06, 17.18], [1.23, 0.2, 23.03], [7.5, -2.96, 22.98], [4.35, -2.94, 23.02], [4.35, 0.19, 22.94], [4.36, 3.32, 22.98], [10.65, 0.18, 23.17], [7.49, 0.19, 22.98], [7.49, 3.34, 22.99], [3.15, 2.15, 0.97], [9.43, -1.01, 0.97], [6.28, -0.98, 0.96], [6.28, 2.15, 0.96], [6.3, 5.29, 0.99], [6.3, -4.13, 0.99], [9.42, 2.16, 0.98], [3.14, -0.99, 0.97], [4.68, 3.72, 2.51], [10.98, 0.58, 2.56], [7.82, 0.58, 2.51], [7.83, 3.73, 2.52], [1.54, 0.58, 2.52], [7.84, -2.57, 2.5], [4.68, -2.56, 2.52], [4.68, 0.58, 2.5], [9.37, 2.16, 4.12], [3.07, -0.99, 4.12], [6.22, 5.3, 4.14], [6.23, -4.14, 4.1], [6.23, -0.99, 4.12], [6.22, 2.15, 4.12], [3.08, 2.15, 4.13], [9.38, -1.0, 4.11], [4.61, -2.56, 5.65], [4.61, 0.58, 5.7], [1.48, 0.57, 5.67], [7.78, -2.57, 5.63], [7.77, 0.58, 5.65], [7.77, 3.74, 5.69], [4.62, 3.73, 5.67], [10.92, 0.56, 5.66], [6.17, -0.95, 7.28], [6.17, 2.16, 7.25], [3.03, 2.14, 7.27], [9.31, -1.01, 7.23], [9.29, 2.17, 7.23], [3.01, -0.98, 7.29], [6.15, 5.27, 7.29], [6.16, -4.16, 7.16], [7.76, 0.6, 8.76], [7.87, 3.76, 8.85], [4.54, 3.78, 8.8], [10.82, 0.7, 8.71], [4.7, -2.69, 8.72], [4.4, 0.5, 8.91], [1.23, 0.64, 8.82], [7.59, -2.7, 8.64], [9.01, 2.11, 10.64], [2.32, -0.23, 10.87], [6.45, 4.59, 10.92], [6.11, -4.05, 10.52], [6.33, -0.38, 10.81], [5.97, 2.1, 10.09], [10.88, -0.01, 11.06], [4.14, -1.91, 11.01], [8.83, -1.62, 10.61]]}, "run_times": ["search for forms and paths on the learned potential PET-MAD, 78 runs (127 to 147 atoms): 2 to 3,852 s each on 8 vCPUs (AMD EPYC, AMD EPYC 9755, Intel Xeon).", "search for forms and paths on the learned potential PET-MAD, 8 runs (145 to 147 atoms): 38 to 9,348 s each on 16 vCPUs (AMD EPYC, AMD EPYC 9755, Intel Xeon, Intel Xeon 6975P-C).", "force constants on the learned potential PET-MAD, from which DFT's optimiser starts, 52 runs (145 to 147 atoms): 29 to 334 s each on 8 vCPUs (AMD EPYC, AMD EPYC 9755, Intel Xeon).", "r²SCAN relaxations of forms, paths and saddles in the DFT code, 75 runs (145 to 147 atoms): 11 to 453 s each on one H100.", "r²SCAN single point, with a search for lower electronic states, in the DFT code, 18 runs (127 to 147 atoms): 34 to 68 s each on one H100.", "PBEsol stresses of the perfect crystal, for its lattice, in the DFT code (1 atoms): 5 s on 16 vCPUs (AMD EPYC).", "PBEsol single point, with a search for lower electronic states, in the DFT code, 11 runs (127 to 147 atoms): 25 to 33 s each on one H100.", "RPBE stresses of the perfect crystal, for its lattice, in the DFT code (1 atoms): 4 s on 16 vCPUs (AMD EPYC).", "RPBE single point, with a search for lower electronic states, in the DFT code, 11 runs (127 to 147 atoms): 19 to 36 s each on one H100.", "r²SCAN single point, with a search for lower electronic states, in the DFT code (146 atoms): 46 s on one H200.", "PBEsol single point, with a search for lower electronic states, in the DFT code (146 atoms): 37 s on one H200.", "RPBE single point, with a search for lower electronic states, in the DFT code (146 atoms): 33 s on one H200.", "r²SCAN relaxations of forms, paths and saddles in the DFT code, 5 runs (127 to 128 atoms): 399 to 1,361 s each on 8 vCPUs (AMD EPYC 9755).", "r²SCAN single point, with a search for lower electronic states, in the DFT code (128 atoms): 387 s on 16 vCPUs (AMD EPYC).", "PBEsol single point, with a search for lower electronic states, in the DFT code (128 atoms): 217 s on 16 vCPUs (AMD EPYC).", "RPBE single point, with a search for lower electronic states, in the DFT code (128 atoms): 160 s on 16 vCPUs (AMD EPYC)."]}